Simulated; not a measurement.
{"title": "Diffusion of S through TiC, as an interstitial", "series": ["Light impurities in TiC, between the sites", "S in conducting carbides, between the sites"], "method": "Plane-wave PAW DFT in VASP 6.6.1, in a neutral periodic cell of the ideal crystal, of fixed size, with no spin–orbit coupling. The supercells have no spin, though PBEsol tested the guest's main structures for a moment. The learned potentials PET-OMat-S 1.0 and PET-MAD-S 1.6 proposed structures and shaped the optimiser's steps, and give none of the values. r²SCAN relaxed them with quicker settings: a coarse 2×2×2 k-mesh, a smearing of 0.2 eV, a cutoff of 400 eV, and softer PAW datasets, some with fewer semicore shells. Those also gave the guest's force constants, by central differences with the host held still. Its final energies are single points at 500 eV, with the recommended or harder datasets, on a 5×5×5 mesh in the coarse mesh's density (Harris's energy), extrapolated from a smearing of 0.1 eV to none. For those each structure was given any symmetry that it had within 0.1 Å, and stretched to those datasets' lattice, which was relaxed at 800 eV. r²SCAN+rVV10, PBEsol and RPBE gave single points at those structures on the coarse mesh, stretched to each one's own lattice (for r²SCAN+rVV10 only to first order, by the pressure), and take r²SCAN's correction for the mesh and its force constants. Each relaxed its own gases and elements.", "search": "Between them the potentials found 51 forms and tried 200 paths. r²SCAN's runs on those that could matter numbered 85 for single points, 3 for relaxations and 3 for searches for saddles. Each new saddle that converged was followed down to its ends. Twenty random cases were searched again, harder and from another seed but with the same potentials. They gave no path that was over 0.02 eV (1%) lower. The guest may push out a host atom that stays near, but the crystal has no other defect. In a real film, grain boundaries are often much faster than the lattice.", "definitions": "A migration barrier is the highest saddle of the lowest path found on which the guest can travel without end in those directions, over its lowest form. Directions are on the conventional cell's three axes. The diffusivity is a lone interstitial's, from harmonic transition-state theory for each hop found, summed over the crystal's network of them. It counts only the guest's own vibrations, and leaves out the host's, tunnelling, recrossing, expansion, melting and changes of phase. The theory fails where a barrier is under a few kT, and an error of 0.1 eV is 0.75 decades at 400 °C. The activation energy and D₀ are those of the tangent to ln D against 1/kT. The permeability is the interstitials' steady flux times a film's thickness, with 1 bar of each named gas on one side and no guest on the other. It assumes a dilute solution, surfaces in equilibrium with the gases, and that no compound of the guest forms, so under a reactive gas it's only a coefficient, to be scaled down to the guest's real activity. A relaxation volume is the defect's swelling of the crystal at a fixed shape: the rise in the cell's pressure times its volume, over the bulk modulus for an even scaling of the perfect crystal. A free crystal's can differ much where the crystal is anisotropic or its atoms shift under pressure, and a small one even in sign. The strain energy is roughly what the even swelling would release, and hasn't been taken off.", "known_errors": "We found no sound measurement for this sort of guest and host, so these values are unchecked. In tests, a still finer mesh moved barriers by up to 0.04 eV (3%) in eight cases, harder datasets at 600 eV by up to 0.01 eV (1%) in six, and a self-consistent density by as much in five. The fine mesh's own correction can be 0.2 eV (about 10%), so the path that the coarse one chose may not be quite the lowest. The cell's size wasn't tested. Relaxation volumes come from the coarse mesh, and were up to 12% off for five interstitials, and probably about 20% for copper's vacancy, though one doubtful test gave 50%. A hop that seemed to lie well under the highest had only one single point, which can miss its top.", "doubts": ["Some of these results are doubtful; see the notes after them."], "host": {"name": "TiC", "structure": "rock salt", "space_group": "Fm-3m (225)", "r²SCAN lattice constants, Å": [4.333, 4.333, 4.333], "r²SCAN bulk modulus, under a uniform stretch with no relaxation, GPa": 262, "supercell": "128 sites, about 12 Å or more from their images", "formation energy, eV per atom": {"r²SCAN": -1.03, "r²SCAN+rVV10": -1.05, "PBEsol": -0.92, "RPBE": -0.87}, "r²SCAN mean Bader charges, e": {"Ti": 1.76, "C": -1.76}}, "traps": "In r²SCAN, the C vacancy binds this guest by 4.21 eV. In r²SCAN, the Ti vacancy binds this guest by 3.71 eV. That vacancy isn't a plain one: when alone a host atom leaves its site, and with the guest a host atom leaves its site. With vacancies in equilibrium, r²SCAN has at most about 10^-24 of the guests as interstitials at 400 °C. So a measured diffusivity would be that much lower, unless the guest moves faster with vacancies, which wasn't calculated. Such traps lower the effective diffusivity, but not the steady permeation by interstitials.", "values": {"migration barrier in all three dimensions, eV": {"static": {"r²SCAN": 5.6, "r²SCAN+rVV10": 5.63, "PBEsol": 5.74, "RPBE": 5.36}, "with zero-point energies": {"r²SCAN": 5.59, "r²SCAN+rVV10": 5.62, "PBEsol": 5.72, "RPBE": 5.34}}, "agreement": "r²SCAN, r²SCAN+rVV10, PBEsol and RPBE put the lowest static barrier from 5.36 to 5.74 eV, a spread of 7% of r²SCAN's value.", "diffusivity": {"log₁₀ D, with D in m²/s": {"100 °C": {"r²SCAN": -83.3, "r²SCAN+rVV10": -83.7, "PBEsol": -84.8, "RPBE": -80.1}, "400 °C": {"r²SCAN": -49.5, "r²SCAN+rVV10": -49.7, "PBEsol": -50.3, "RPBE": -47.8}, "800 °C": {"r²SCAN": -33.9, "r²SCAN+rVV10": -34.0, "PBEsol": -34.3, "RPBE": -32.8}}, "activation energy at 400 °C, eV": {"r²SCAN": 5.61, "r²SCAN+rVV10": 5.64, "PBEsol": 5.74, "RPBE": 5.38}, "log₁₀ D₀ at 400 °C, with D₀ in m²/s": {"r²SCAN": -7.5, "r²SCAN+rVV10": -7.4, "PBEsol": -7.3, "RPBE": -7.5}}, "log₁₀ of the permeability, in atoms m⁻¹ s⁻¹": {"under S₂": {"100 °C": {"r²SCAN": -92.3, "r²SCAN+rVV10": -91.0, "PBEsol": -86.4, "RPBE": -90.4}, "400 °C": {"r²SCAN": -43.4, "r²SCAN+rVV10": -42.6, "PBEsol": -40.1, "RPBE": -42.4}, "800 °C": {"r²SCAN": -20.6, "r²SCAN+rVV10": -20.2, "PBEsol": -18.6, "RPBE": -20.0}}, "under H₂S and H₂": {"100 °C": {"r²SCAN": -100.2, "r²SCAN+rVV10": -98.9, "PBEsol": -96.4, "RPBE": -97.7}, "400 °C": {"r²SCAN": -46.7, "r²SCAN+rVV10": -46.0, "PBEsol": -44.6, "RPBE": -45.4}, "800 °C": {"r²SCAN": -21.8, "r²SCAN+rVV10": -21.3, "PBEsol": -20.5, "RPBE": -21.0}}}}, "the lowest form, in r²SCAN": {"form": "The guest is on a site of C, 0.04 Å from its centre. An atom of C (3.5 Å from the guest) lies off the sites, or shares one.", "guest's nearest atoms' distances, Å": {"Ti": [2.31, 2.31, 2.32, 2.32, 2.33, 2.34]}, "guest's Bader charge, e": -1.24, "guest's Bader volume, Å³": 16.1, "quanta of the guest's vibrations, meV": [51, 54, 54], "relaxation volume, Å³": 16.0, "strain energy of the fixed cell, eV": 0.16, "atoms around the guest (x y z from it, Å)": "Ti -2.31 0.02 -0.07; Ti -0.02 2.31 -0.07; Ti 0.00 -2.32 -0.03; Ti 2.32 0.00 -0.03; Ti 0.01 -0.01 -2.33; Ti 0.14 -0.14 2.33; C -2.08 0.18 2.23; C -0.18 2.08 2.23; C -2.17 -2.17 -0.02; C 2.17 2.17 -0.02; C 0.02 -2.21 2.15; C 2.21 -0.02 2.15; C 2.18 -2.18 -0.04; C -2.17 -0.01 -2.20; C 0.01 2.17 -2.20; C 0.01 -2.18 -2.20; C 2.18 -0.01 -2.20; C -2.20 2.20 -0.12"}, "the highest saddle for travel in all three dimensions, in r²SCAN": {"on a hop in which": "the guest moves 1.17 Å", "form": "The guest lies 1.19 Å from the nearest site, which is one of C.", "guest's nearest atoms' distances, Å": {"C": [1.6, 2.02], "Ti": [2.07, 2.07]}, "guest's Bader charge, e": -0.1, "guest's Bader volume, Å³": 11.2, "quanta of the guest's vibrations across the path, meV": [53, 82], "relaxation volume, Å³": 19.9, "strain energy of the fixed cell, eV": 0.25, "atoms around the guest (x y z from it, Å)": "C 0.14 1.13 -1.13; C 0.16 -1.43 1.43; Ti 0.20 -1.75 -1.09; Ti 0.20 1.09 1.75; Ti -2.09 0.89 -0.89; C -2.00 -1.38 -0.88; C -2.00 0.88 1.38; Ti 2.35 0.86 -0.86; Ti -2.02 -1.35 1.35; C 2.32 0.87 1.37; C 2.32 -1.37 -0.87; Ti 2.33 -1.34 1.34; Ti 0.16 0.86 -3.14; Ti 0.16 3.14 -0.86; C 0.17 3.09 1.37; C 0.17 -1.37 -3.09"}, "path": {"about": "These hops can be repeated without end, with any steps between forms that differ by under 0.35 Å, which are taken to have no barrier and aren't listed. Energies here are r²SCAN's with the quicker settings, which can be 0.1 eV or more off, over form A, which is the lowest. A form with no energy wasn't fully relaxed in DFT, and its shape may be a learned potential's. A is in none of these hops, so the barrier includes their forms' height over it, and reaching them from A may cost more.", "forms": {"A": {"energy, eV": 0.0, "form": "The guest is on a site of C, 0.04 Å from its centre. An atom of C (3.5 Å from the guest) lies off the sites, or shares one.", "guest's nearest atoms' distances, Å": {"Ti": [2.31, 2.31, 2.32, 2.32, 2.33, 2.34]}}, "B": {"energy, eV": null, "form": "The guest lies 1.87 Å from the nearest site, which is one of Ti.", "guest's nearest atoms' distances, Å": {"C": [1.76, 1.76, 1.76, 1.76], "Ti": [2.25, 2.25, 2.25, 2.26]}}, "C": {"energy, eV": null, "form": "The guest lies 1.1 Å from the nearest site, which is one of C.", "guest's nearest atoms' distances, Å": {"C": [1.59]}}}, "hops": [{"from": "B", "to": "C", "in which": "the guest moves 1.17 Å", "top, eV": 5.61}, {"from": "C", "to": "B", "in which": "the guest moves 1.17 Å", "top, eV": 5.61}]}, "notes_on_the_results": {"doubts": ["In the lowest interstitial at least one of the host's atoms has left its own site, which may take a high barrier. The values assume that such an atom stays near, though it may go off altogether and leave the guest with a vacancy. By the quicker settings, the guest in the undisturbed crystal lies about 3.9 eV higher, and would have a higher solution energy, a stronger binding to vacancies and perhaps a lower barrier, by up to that much.", "So high a barrier has many rival paths, and may be too high."]}, "run_times": ["a perfect crystal, relaxed in r²SCAN in VASP, 4 runs (2 atoms): 58 to 251 s each on 32 vCPUs (AMD EPYC).", "a perfect crystal, relaxed in PBEsol in VASP, 3 runs (2 atoms): 49 to 151 s each on 32 vCPUs (AMD EPYC, Intel Xeon).", "a perfect crystal, relaxed in RPBE in VASP, 3 runs (2 atoms): 35 to 138 s each on 32 vCPUs (AMD EPYC, Intel Xeon).", "a perfect crystal, relaxed in r²SCAN+rVV10 in VASP, 3 runs (2 atoms): 68 to 262 s each on 32 vCPUs (AMD EPYC, Intel Xeon).", "a reference gas, relaxed in r²SCAN in VASP, with its vibrations, 3 runs (2 to 3 atoms): 197 to 384 s each on 16 vCPUs (AMD EPYC).", "a reference gas, relaxed in PBEsol in VASP, with its vibrations, 3 runs (2 to 3 atoms): 159 to 232 s each on 16 vCPUs (AMD EPYC).", "a reference gas, relaxed in RPBE in VASP, with its vibrations, 3 runs (2 to 3 atoms): 90 to 222 s each on 16 vCPUs (AMD EPYC, Intel Xeon).", "a reference gas, relaxed in r²SCAN+rVV10 in VASP, with its vibrations, 3 runs (2 to 3 atoms): 550 to 1,131 s each on 16 vCPUs (AMD EPYC, Intel Xeon).", "single points in r²SCAN and r²SCAN+rVV10 in VASP, with Bader charges by critic2, and r²SCAN's levels on the fine mesh, 6 runs (128 to 129 atoms): 2,370 to 5,932 s each on 32 vCPUs (AMD EPYC, Intel Xeon).", "a PBEsol single point in VASP, on the coarse mesh, 6 runs (128 to 129 atoms): 634 to 1,112 s each on 16 vCPUs (AMD EPYC, Intel Xeon).", "a RPBE single point in VASP, on the coarse mesh, 6 runs (128 to 129 atoms): 786 to 1,265 s each on 16 vCPUs (AMD EPYC, Intel Xeon).", "a search for forms and paths with the learned potential PET-OMat-S 1.0, which only proposes structures (129 atoms): 1,488 s on 8 vCPUs (Intel Xeon).", "a search for forms and paths with the learned potential PET-MAD-S 1.6, which only proposes structures (129 atoms): 3,205 s on 8 vCPUs (Intel Xeon).", "the choice of the next runs, with any further paths from the learned potential PET-OMat-S 1.0, 11 runs: 13 to 641 s each on 4 vCPUs (AMD EPYC, Intel Xeon).", "a r²SCAN single point in VASP, to screen a proposed structure, 85 runs (129 atoms): 508 to 1,508 s each on 16 vCPUs (AMD EPYC, Intel Xeon).", "a r²SCAN relaxation in VASP, with the guest's force constants, 3 runs (129 atoms): 2,192 to 4,173 s each on 32 vCPUs (AMD EPYC, Intel Xeon).", "a r²SCAN search for a saddle in VASP, with the guest's force constants and a descent to its ends, 3 runs (129 atoms): 5,363 to 13,403 s each on 32 vCPUs (AMD EPYC).", "PBEsol single points in VASP, with and without spin, 2 runs (129 atoms): 1,481 to 1,863 s each on 16 vCPUs (AMD EPYC)."]}